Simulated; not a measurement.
{"formula": "LaNi4In", "space_group": "Cmmm", "property": "plasma frequency and Fermi velocity", "method": {"name": "r²SCAN", "program": "The DFT code and BoltzTraP2 26.3.1", "known_error": "In our tests on 28 metals, its plasma frequencies missed the measured ones by 13% in the median and were mostly too high, most of all in the magnets Fe and FeSn, at 1.7 and 2.6 times the measured."}, "notes": ["BoltzTraP2 interpolated the bands from 2392 irreducible k-points. The sums over the Fermi surface are at 300 K, without spin–orbit coupling. The plasma frequency is Drude's, unscreened. All electrons are taken to have one mean free path λ, which isn't calculated. Correlations that make electrons heavier are left out."], "caution": "The crystal's structure or ground state is in some doubt; see the notes after the results.", "structure": {"cell": {"a": 5.147, "b": 8.979, "c": 4.109}, "sites": [["La", "2a", 0, 0, 0], ["Ni", "4f", 0.25, 0.25, 0.5], ["Ni", "4i", 0, 0.3073, 0], ["In", "2c", 0.5, 0, 0.5]], "relaxed_in": "r²SCAN", "starting_structure": "a guess, made by putting other elements into another crystal's structure, and relaxing or resizing it with learned potentials"}, "values": {"plasma_frequency_eV": 3.34, "rms_fermi_velocity_1e5_m_per_s": 3.69, "resistivity_times_mean_free_path_1e-16_ohm_m2": 17.4, "lowest_plasma_frequency_eV": 3.27, "highest_plasma_frequency_eV": 3.41, "resistivity_times_mean_free_path_along_best_axis_1e-16_ohm_m2": 16.7, "resistivity_times_mean_free_path_along_worst_axis_1e-16_ohm_m2": 18.7}, "ground_state": {"method": "r²SCAN", "program": "dft", "energy_above_hull_meV_per_atom": 25, "magnetic_order": "none"}, "notes_on_the_results": {"notes": ["The plasma frequency is 3.41 eV along c, 3.34 along b and 3.27 along a, with a root mean square of 3.34. On their own k-mesh, these sums have 0.50 states per eV and atom at the Fermi level.", "The resistivity times λ is 16.7 × 10⁻¹⁶ Ω m² along c, 16.8 along a and 18.7 along b, with a harmonic mean of 17.4.", "The remaining notes are on the crystal's structure and ground state.", "Learned potentials relaxed some other structures of this formula and put them higher, and DFT didn't calculate them, so one may still be lower."]}, "run_times": {"this_property": ["r²SCAN single point with band energies, 4 runs (6 atoms, 504 k-points): from 17 s (bands at 138 k-points) to 33 s (bands at 320 k-points) on 4 vCPUs (AMD EPYC), summing to 1.7 min.", "r²SCAN single point with band energies, 4 runs (6 atoms, 504 k-points): from 13 s (bands at 910 k-points) to 24 s (bands at 1,196 k-points) on 16 vCPUs, summing to 69 s.", "BoltzTraP2, band interpolation and Boltzmann transport, 4 runs (6 atoms, 6 bands): from 5 s (138 irreducible k-points) to 45 s (2,392 irreducible k-points) on 4 vCPUs (Intel Xeon), summing to 62 s.", "Together these used 29 vCPU-minutes."]}}